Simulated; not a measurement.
{"property": "how strain changes a point defect's energies", "host": "zinc-blende InP", "formula": "InP", "defect": "Ge on a site of P", "symbol": "Ge_P", "method": "Plane-wave PAW DFT, in a supercell of 256 sites with one k-point away from Γ, Gaussian smearing of 0.01 eV and no symmetry, at 0 K and without vibrations, dispersion or spin–orbit coupling. Each charge starts from its own lowest site, structure and spin, which a search of many sites, rebonded shapes and random moves had found in r²SCAN and HSE06, without strain. HSE06 relaxed the atoms to 0.005 eV/Å without strain, and to 0.01 at each strain of the series. DD-r²SCAN and r²SCAN each moved the atoms again, without strain. Each method has its own lattice and elastic constants, and its cutoff's middle is 390 eV in HSE06, 450 eV in DD-r²SCAN and 450 eV in r²SCAN. DD-r²SCAN is a dielectric-dependent global hybrid on r²SCAN, whose 10.3% of exact exchange is the inverse of r²SCAN's optical permittivity. Each relaxed cell was searched for lower electronic states, with an open shell's net spin held. A strained one starts from the unstrained structure and magnetic order, so another form may come lower under strain. Dipoles come from the stress less the perfect supercell's, averaged over the defect's own symmetry. Charged formation energies have Kumagai and Oba's correction, with r²SCAN's static permittivity and its slope in the strain. Their dipoles take the band edge's own slope, in place of the program's estimated offset.", "known_error": "Against measurements, and as a share of their mean size, HSE06 missed the volumes of 12 dopants in Si, Ge, GaAs and diamond by 20% on average, the pressure shifts of 16 levels in Si, Ge, GaAs and InP by 19%, and the traceless dipoles of 6 defects in Si and diamond by 26%, with every clear sign right. Most of those levels' shifts are largely the band's own. No other host was checked, and so no oxide or nitride.", "definitions": "Strain and stress are positive in tension. The conventional cell's a lies along x and its b in the plane of x and y, and tensors are listed as xx, yy, zz, yz, xz and xy. The elastic dipole is minus the formation energy's slope in the strain, with the atoms' chemical potentials fixed. The relaxation volume is that energy's slope in the pressure, where 1 Å³ is 6.24 meV/GPa. It's the crystal's change of volume at a fixed number of sites. An atom's listed neighbours are only its nearest, and may leave out bonds that are over about a tenth longer. A charged defect's values depend on where its electrons go, and have the Fermi level tied to the valence band's top unless they name the conduction band. Where a strain splits either edge, dipoles and slopes take its mean, while the series takes the highest valence state and the lowest conduction one. Under biaxial strain the crystal is a film on the named plane with a free face, and under uniaxial stress a bar along the named direction with free sides, both by linear elasticity. Slopes are for the printed orientation under each equivalent plane or direction. The series takes at each sign the one that lowers the energy most, as if the defect could turn. Each charge is oriented and turned by itself, so the difference of two charges' printed slopes needn't be a level's.", "notes": [], "host_crystal": {"space_group": "F-43m", "a_b_c_Å": {"HSE06": [5.902, 5.902, 5.902], "DD-r²SCAN": [5.892, 5.892, 5.892], "r²SCAN": [5.907, 5.907, 5.907]}, "volume_per_atom_Å3": {"HSE06": 25.7, "DD-r²SCAN": 25.57, "r²SCAN": 25.76}, "bulk_modulus_GPa": {"HSE06": 69, "DD-r²SCAN": 71, "r²SCAN": 68}, "elastic_constants_in_HSE06_GPa": {"C11": 100, "C12": 54, "C44": 47}, "band_gap_eV": {"HSE06": 1.36, "DD-r²SCAN": 1.53, "r²SCAN": 1.03}, "gap_under_pressure_meV_per_GPa": {"HSE06": 88.5, "DD-r²SCAN": 87.7, "r²SCAN": 85.5}, "dipole_to_add_per_unit_charge_for_the_conduction_band_in_HSE06_eV": [6.1, 6.1, 6.1, 0.0, 0.0, 0.0]}, "states": [{"charge": 0, "net_spin_μB": 1, "structure_in_HSE06": {"point_group_within_0.04_Å": "3m", "in_words": "One Ge has 3 In at 2.59 Å and 1 In at 2.74 Å, and lies on a site of P, which in the perfect crystal has 4 neighbours at a mean 2.56 Å. The largest moments, in μB, are 0.29 on Ge and 0.14 on In.", "nearest_atoms_Å": ["Ge 0.00 0.00 0.00", "In -1.44 1.44 -1.59", "In -1.44 -1.59 1.44", "In 1.59 1.44 1.44", "In 1.58 -1.58 -1.58"]}, "Bader_charges_and_volumes_in_HSE06": "Ge -0.51 e and 29.9 Å³; the perfect host's In +0.99 e and 21.4 Å³; the perfect host's P -0.99 e and 30.0 Å³", "elastic_dipole_eV": {"HSE06": [3.4, 3.4, 3.4, -1.7, 1.7, 1.7], "DD-r²SCAN": [3.2, 3.2, 3.2, -1.8, 1.8, 1.8], "r²SCAN": [2.9, 2.9, 2.9, -1.8, 1.8, 1.8]}, "relaxation_volume_Å3": {"HSE06": 7.9, "DD-r²SCAN": 7.2, "r²SCAN": 6.9}, "slopes_of_the_formation_energy": {"meV_per_%_of_biaxial_strain": {"(0 0 1), (0 1 0), (1 0 0)": {"HSE06": -32, "DD-r²SCAN": -29, "r²SCAN": -27}}, "meV_per_%_of_strain_under_uniaxial_stress": {"[1 1 0], [0 1 -1], [1 0 1]": {"HSE06": -33, "DD-r²SCAN": -32, "r²SCAN": -31}, "[1 -1 0], [1 0 -1], [0 1 1]": {"HSE06": 1, "DD-r²SCAN": 3, "r²SCAN": 5}}}}, {"charge": -1, "net_spin_μB": 0, "structure_in_HSE06": {"point_group_within_0.04_Å": "-43m", "in_words": "One Ge has 4 In at 2.56 Å, and lies on a site of P, which in the perfect crystal has 4 neighbours at a mean 2.56 Å.", "nearest_atoms_Å": ["Ge 0.00 0.00 0.00", "In 1.48 -1.48 -1.48", "In -1.48 1.48 -1.48", "In -1.48 -1.48 1.48", "In 1.48 1.48 1.48"]}, "Bader_charges_and_volumes_in_HSE06": "Ge -0.58 e and 28.8 Å³", "elastic_dipole_eV": {"HSE06": [3.1, 3.1, 3.1, 0.0, 0.0, 0.0], "DD-r²SCAN": [2.9, 2.9, 2.9, 0.0, 0.0, 0.0], "r²SCAN": [2.8, 2.8, 2.8, 0.0, 0.0, 0.0]}, "relaxation_volume_Å3": {"HSE06": 7.1, "DD-r²SCAN": 6.5, "r²SCAN": 6.5}, "relaxation_volume_with_the_Fermi_level_at_the_conduction_band_Å3": {"HSE06": -7.1, "DD-r²SCAN": -7.5, "r²SCAN": -7.2}, "slopes_of_the_formation_energy": {"meV_per_%_of_biaxial_strain": {"(0 0 1), (0 1 0), (1 0 0)": {"HSE06": -28, "DD-r²SCAN": -26, "r²SCAN": -25}}, "meV_per_%_of_strain_under_uniaxial_stress": {"[1 1 0], [1 -1 0], [1 0 -1], [0 1 1], [0 1 -1], [1 0 1]": {"HSE06": -14, "DD-r²SCAN": -13, "r²SCAN": -12}}}}], "levels": [{"transition": "(0/-1)", "above_the_valence_band_eV": {"HSE06": 0.26, "DD-r²SCAN": 0.29, "r²SCAN": 0.12}, "growth_of_its_distance_from_the_valence_band_meV_per_GPa": {"HSE06": -5, "DD-r²SCAN": -4, "r²SCAN": -2}, "growth_of_its_distance_from_the_conduction_band_meV_per_GPa": {"HSE06": 94, "DD-r²SCAN": 92, "r²SCAN": 88}}], "agreement_of_the_methods": "Each of the defect's volumes and slopes has 3 methods. Of the 9 that aren't close to zero, they agree on every sign, and their range is a median 11% of the largest size. They agree on the order of the charges' volumes.", "series_in_HSE06": {"hydrostatic_pressure": {"volume_change_%": [-1.5, 0.0, 1.5], "pressure_GPa": [1.08, 0.0, -1.0], "band_gap_eV": [1.456, 1.364, 1.272], "charge_0": {"change_in_formation_energy_meV": [51, 0, -52], "mean_distance_from_Ge_to_its_4_nearest_In_Å": [2.612, 2.627, 2.643]}, "charge_-1": {"change_in_formation_energy_meV": [46, 0, -46], "mean_distance_from_Ge_to_its_4_nearest_In_Å": [2.549, 2.562, 2.575]}, "(0/-1)_above_the_valence_band_eV": [0.254, 0.26, 0.265]}, "biaxial_strain_on_(0 0 1)_unless_another_is_named": {"strain_%": [-2.0, -1.0, 0.0, 1.0, 2.0], "stress_GPa": [-2.05, -0.99, 0.0, 0.94, 1.82], "volume_change_per_unit_strain": 0.93, "band_gap_eV": [1.398, 1.384, 1.364, 1.24, 1.119], "rise_of_the_valence_top_beyond_its_mean_slope_meV": [75, 36, 0, 66, 127], "what_spin–orbit_coupling_would_add_to_that_rise_meV": [-3, -2, 0, -21, -28], "charge_0": {"change_in_formation_energy_meV": [-2, 6, 0, -54, -128], "mean_distance_from_Ge_to_its_4_nearest_In_Å": [2.604, 2.613, 2.627, 2.628, 2.635]}, "charge_-1": {"change_in_formation_energy_meV": [-19, -8, 0, -95, -185], "mean_distance_from_Ge_to_its_4_nearest_In_Å": [2.548, 2.555, 2.562, 2.57, 2.578]}, "(0/-1)_above_the_valence_band_eV": [0.242, 0.245, 0.26, 0.219, 0.202]}, "uniaxial_stress_along_[1 1 0]_unless_another_is_named": {"strain_%": [-1.0, 0.0, 1.0], "stress_GPa": [-0.97, 0.0, 0.94], "volume_change_per_unit_strain": 0.46, "band_gap_eV": [1.339, 1.364, 1.302], "rise_of_the_valence_top_beyond_its_mean_slope_meV": [51, 0, 32], "what_spin–orbit_coupling_would_add_to_that_rise_meV": [-18, 0, -8], "charge_0": {"direction": ["[1 -1 0]", null, "[1 1 0]"], "change_in_formation_energy_meV": [-24, 0, -32], "mean_distance_from_Ge_to_its_4_nearest_In_Å": [2.617, 2.627, 2.631]}, "charge_-1": {"change_in_formation_energy_meV": [-38, 0, -46], "mean_distance_from_Ge_to_its_4_nearest_In_Å": [2.559, 2.562, 2.566]}, "(0/-1)_above_the_valence_band_eV": [0.246, 0.26, 0.246]}}, "run_times": ["HSE06 relaxation and search for lower states of the perfect supercell, in the DFT code (256 atoms): 72 s on one H200.", "HSE06 relaxation and search for lower states, in the DFT code, 2 runs (256 atoms): 71 to 96 s each on one H200.", "HSE06 relaxations and searches for lower states under strain of the perfect supercell, in the DFT code, 4 runs (256 atoms): 112 to 225 s each on one H200.", "HSE06 relaxations and searches for lower states under strain, in the DFT code, 2 runs (256 atoms): 455 to 643 s each on one H200.", "DD-r²SCAN relaxation and search for lower states of the perfect supercell, in the DFT code (256 atoms): 83 s on one H200.", "DD-r²SCAN relaxation and search for lower states, in the DFT code, 2 runs (256 atoms): 86 to 110 s each on one H200.", "r²SCAN relaxation and search for lower states of the perfect supercell, in the DFT code (256 atoms): 167 s on 32 vCPUs (AMD EPYC).", "r²SCAN relaxation and search for lower states, in the DFT code, 2 runs (256 atoms): 721 to 1,383 s each on 32 vCPUs (Intel Xeon)."]}